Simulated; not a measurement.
{"property": "segregation of a dopant, solute or vacancy to a planar fault", "host": "RhAl", "host_structure": "B2", "fault": "antiphase boundary on (1 1 0), with a shift of 1/2[1 -1 1]", "guest": "W on a site of Rh", "series": ["Guests on sites of Rh at the antiphase boundary on (1 1 0), with a shift of 1/2[1 -1 1] in B2 RhAl"], "definition": "A segregation energy is that of the cell with the guest at a site, less that with it at the reference, 11.6 Å from the fault's middle. A negative one means that the fault binds the guest. As the clean fault relaxed, its two sides moved 0.8 Å sideways from the ideal structure's.", "method": "r²SCAN, with plane waves and PAW, in a fixed periodic cell of 132 sites, in which the faults lie 23 Å apart and the guest 8.4 Å from its images. The learned potential PET-MAD, which knows no charge, relaxed 15 starts, with the guest or its neighbours pushed off each site. r²SCAN relaxed every atom, from each ideal site, keeping each start's symmetry. The plane waves faded out smoothly about a cutoff of 450 eV, with Gaussian smearing of 0.2 eV, and energies are taken to zero width. It was relaxed on 3×3×1 k-points, and its energy is on 9×8×2. The DFT code's search for lower electronic states ran on each final structure, on the coarser mesh, and included magnetic ones. PBEsol and RPBE repeated the main sites as single points on r²SCAN's structures, at 360 and 360 eV. The structures were scaled by 0.998 for PBEsol and 1.014 for RPBE, which brings the pure host to that functional's own volume. There is no spin–orbit coupling, and no vibration or temperature. Neighbours are listed out to 3.15 Å, or to 1.22 times the nearest one's distance if that is more. The ideal sites, and any forms of the potential's, were relaxed both from a moment of 2 μB on the guest and from none.", "known_errors": "These segregation energies haven't been checked against measurements. Wider or longer cells, or denser k-meshes, moved the energies of ten substitutional solutes in nonmagnetic elemental metals by 0.005 eV (5%) on average, and at most by 0.02. Larger cells weren't tried in compounds. A search with three times the starts and no symmetry changed one of 13 cases drawn at random, none of them an interstitial, by over 0.01 eV. That was Ni in TiN, by 0.06, which can leave its site in several directions. A metal's expansion is an estimate, corrected by the finer mesh's stress and a guessed stiffness, and can differ by 0.05 Å from its relaxed structure's.", "doubts": ["Some of these results are doubtful; see the notes after them."], "segregation_energy_on_the_site_nearest_the_fault's_middle_eV": {"r2SCAN": 0.005, "PBEsol": -0.015, "RPBE": 0.055}, "agreement": "The methods disagree on the sign. They span 0.07, or 280% of their mean size.", "sites": [{"height_ang": 1.15, "segregation_energy_eV": {"r2SCAN": 0.005, "PBEsol": -0.015, "RPBE": 0.055}, "r2SCAN": {"without_the_guest": {"neighbours_ang": "2 Al at 2.518, 1 Al at 2.560, 2 Al at 2.568, 2 Al at 2.594, 1 Rh at 2.924, 2 Rh at 2.979, 2 Rh at 2.995, 1 Rh at 3.028", "bader_charge_e": -2.16}, "neighbours_ang": "2 Al at 2.610, 1 Al at 2.655, 1 Rh at 2.656, 1 Rh at 2.661, 2 Al at 2.699, 2 Al at 2.737, 1 Rh at 2.935, 1 Rh at 2.942, 1 Rh at 3.058, 1 Rh at 3.151", "move_off_the_site_ang": 0.29, "bader_charge_e": -1.32, "segregation_on_the_coarser_mesh_eV": -0.048}}, {"height_ang": 3.26, "segregation_energy_eV": {"r2SCAN": 0.625, "PBEsol": 0.66, "RPBE": 0.632}, "r2SCAN": {"without_the_guest": {"neighbours_ang": "2 Al at 2.539, 4 Al at 2.580, 2 Al at 2.648, 1 Rh at 2.924, 1 Rh at 2.955, 1 Rh at 2.972, 2 Rh at 2.979, 1 Rh at 3.028", "bader_charge_e": -2.08}, "neighbours_ang": "2 Al at 2.625, 2 Al at 2.633, 2 Al at 2.643, 2 Al at 2.665, 1 Rh at 2.813, 1 Rh at 2.979, 1 Rh at 2.984, 2 Rh at 3.025, 1 Rh at 3.030", "move_off_the_site_ang": 0.08, "bader_charge_e": -1.72, "moment_muB": 1.05, "segregation_on_the_coarser_mesh_eV": 0.593}}, {"height_ang": 5.34, "segregation_energy_eV": {"r2SCAN": 0.344}, "r2SCAN": {"without_the_guest": {"neighbours_ang": "2 Al at 2.559, 4 Al at 2.580, 2 Al at 2.621, 1 Rh at 2.955, 2 Rh at 2.971, 3 Rh at 2.978", "bader_charge_e": -2.09}, "neighbours_ang": "1 Al at 2.583, 3 Al at 2.589, 2 Al at 2.593, 1 Al at 2.616, 1 Al at 2.622, 1 Rh at 2.990, 2 Rh at 3.006, 1 Rh at 3.018, 2 Rh at 3.042", "move_off_the_site_ang": 0.02, "bader_charge_e": -2.42, "segregation_on_the_coarser_mesh_eV": 0.304}}, {"height_ang": 9.54, "segregation_energy_eV": {"r2SCAN": 0.033}, "r2SCAN": {"without_the_guest": {"neighbours_ang": "6 Al at 2.579, 2 Al at 2.587, 3 Rh at 2.974, 3 Rh at 2.979", "bader_charge_e": -2.13}, "neighbours_ang": "6 Al at 2.581, 2 Al at 2.587, 2 Rh at 3.014, 2 Rh at 3.034, 2 Rh at 3.040", "move_off_the_site_ang": 0.0, "bader_charge_e": -2.62, "segregation_on_the_coarser_mesh_eV": 0.033}}, {"height_ang": 11.64, "role": "the reference", "stands_at_eV": 0.0, "r2SCAN": {"without_the_guest": {"neighbours_ang": "8 Al at 2.580, 6 Rh at 2.978", "bader_charge_e": -2.14}, "neighbours_ang": "8 Al at 2.582, 2 Rh at 3.015, 4 Rh at 3.039", "move_off_the_site_ang": 0.0, "bader_charge_e": -2.64}}], "relaxation_volume_at_the_reference_from_the_cell's_pressure_r2SCAN_ang3": 3.8, "clean_fault_r2SCAN": {"energy_mJ_per_m2": 744, "expansion_along_the_normal_ang": 0.2, "volume_for_each_site_ang3": 13.33}, "perfect_crystal_r2SCAN": {"space_group": "Pm-3m (221)", "unstrained_cell_to_which_the_indices_refer": {"a_ang": 2.979, "b_ang": 2.979, "c_ang": 2.979, "alpha": 90.0, "beta": 90.0, "gamma": 90.0}, "bulk_modulus_at_fixed_shape_and_sites_GPa": 213}, "structures_r2SCAN": {"about": "The atoms are those nearest the guest, in Å from it, with z along the fault's normal.", "cell_ang": [[0.0, 8.425, 0.0], [-8.936, 0.0, 0.0], [-1.489, 0.828, 23.366]], "at_a_height_of_1.15_ang": ["W 0.000 0.000 0.000", "Al -1.583 -2.064 0.193", "Al 1.591 -2.061 0.193", "Al 0.001 1.462 -2.216", "Rh -1.436 -0.752 -2.104", "Rh 1.442 -0.755 -2.105", "Al -1.455 2.269 0.107", "Al 1.464 2.266 0.108", "Al -1.496 0.084 2.288", "Al 1.505 0.084 2.288", "Rh -2.923 0.161 0.215", "Rh 2.930 0.161 0.214", "Rh 0.005 -1.993 2.319", "Rh 0.004 2.160 2.295", "Al 0.001 -2.889 -2.073", "Al -2.977 1.336 -2.090", "Al 2.978 1.335 -2.089", "Rh 0.003 -4.041 0.225", "Al 0.002 -0.728 -4.219", "Rh -2.990 -2.023 2.338", "Rh 2.999 -2.023 2.338", "Rh -2.975 2.181 2.310", "Rh 2.985 2.182 2.309", "Rh -1.507 3.455 -2.194", "Rh 1.511 3.454 -2.194", "Rh 0.005 0.076 4.416", "Al -2.997 -2.889 -2.094", "Al 2.999 -2.889 -2.094", "Rh -1.500 1.369 -4.285", "Rh 1.501 1.370 -4.286"], "at_the_reference": ["W 0.000 0.000 0.000", "Al -1.487 0.001 2.109", "Al 1.487 -0.001 -2.109", "Al -1.488 2.109 0.000", "Al -1.488 -2.109 -0.001", "Al 1.488 2.109 0.001", "Al 1.488 -2.109 0.000", "Al -1.488 -0.001 -2.113", "Al 1.488 0.001 2.113", "Rh 3.015 0.000 0.001", "Rh -3.015 0.000 -0.001", "Rh 0.000 2.143 -2.153", "Rh 0.000 -2.143 2.153", "Rh 0.000 -2.146 -2.152", "Rh 0.000 2.146 2.152", "Rh 0.000 4.213 0.000", "Rh 0.001 -0.001 -4.225", "Rh -0.001 0.001 4.225", "Rh -2.985 -2.114 2.116", "Rh 2.985 2.114 -2.116", "Rh -2.985 2.115 -2.116", "Rh 2.985 -2.115 2.116", "Rh -2.985 2.116 2.116", "Rh 2.985 -2.116 -2.116", "Rh 2.986 2.117 2.116", "Rh -2.986 -2.117 -2.116"]}, "notes_on_the_results": {"doubts": ["The two farthest sites differ by 0.033 eV, or 5% of the largest energy near the fault, so the reference is that uncertain.", "The guest's moment differs by over 1 μB between sites, so their energies are of unlike magnetic states.", "In PBEsol the largest moments at the main sites are 0, 0 and 0 μB, unlike r²SCAN's, so its energies are of another magnetic state."]}, "run_times": ["r²SCAN relaxation of the perfect crystal, in the DFT code (2 atoms): 13 s on 8 vCPUs (AMD EPYC).", "a search of a boundary's structures on the learned potential PET-MAD (22 atoms): 45 s on 16 vCPUs (AMD EPYC).", "r²SCAN relaxation of a fault, with single points of it and of the perfect crystal, in the DFT code (22 atoms): 514 s on 16 vCPUs (AMD EPYC).", "a search of a guest's sites and forms on the learned potential PET-MAD (132 atoms): 43 s on 16 vCPUs (AMD EPYC).", "r²SCAN runs of the wide cell without a guest, in the DFT code, 2 runs (132 atoms): 177 to 329 s each on 16 vCPUs (AMD EPYC).", "r²SCAN relaxation and single point of a guest at one site, in the DFT code, 4 runs (132 atoms): 860 to 2,043 s each on 16 vCPUs (AMD EPYC, AMD EPYC 9755, AMD EPYC 9R45).", "r²SCAN relaxation and single point of a guest at one site, in the DFT code (132 atoms): 2,075 s on 32 vCPUs (AMD EPYC).", "r²SCAN relaxation and single point of a guest at one site, in the DFT code, 5 runs (132 atoms): 52 to 77 s each on one H100.", "PBEsol search for the perfect crystal's volume, in the DFT code (2 atoms): 5 s on 8 vCPUs (AMD EPYC).", "PBEsol single points on r²SCAN's structures, in the DFT code, 2 runs (132 atoms): 457 to 659 s each on 16 vCPUs (Intel Xeon, Intel Xeon 6975P-C).", "PBEsol single points on r²SCAN's structures, in the DFT code (132 atoms): 702 s on 32 vCPUs (AMD EPYC 9755).", "RPBE search for the perfect crystal's volume, in the DFT code (2 atoms): 7 s on 8 vCPUs (AMD EPYC).", "RPBE single points on r²SCAN's structures, in the DFT code, 2 runs (132 atoms): 354 to 836 s each on 16 vCPUs (AMD EPYC, Intel Xeon).", "RPBE single points on r²SCAN's structures, in the DFT code (132 atoms): 1,871 s on 32 vCPUs (AMD EPYC 9755)."]}